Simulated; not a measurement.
{"title": "Cr dissolved in TaB₂", "series": ["Cr in conducting borides, oxides and phosphides, between the sites", "Cr in conducting borides, oxides and phosphides, on a metal's site", "Guests in TaB₂, between the sites", "Guests in TaB₂, on the Ta site"], "method": "Plane-wave PAW DFT in our DFT code, in a neutral periodic cell of the ideal crystal, of fixed size, at 0 K, with no zero-point energy or spin–orbit coupling. The learned potential PET-OMat-S 1.0 proposed starting structures, and gives none of the values. r²SCAN relaxed them with quicker settings: a 2×2×2 k-mesh, a smearing of 0.2 eV, coarser grids, larger cores for a host's late metals, and plane waves that fade out around 390 eV. r²SCAN's energies are single points at those structures, on a 6×6×5 mesh (interpolated from a coarser one) with that cutoff at 510 eV and a search for lower electronic and magnetic states, and are extrapolated from a smearing of 0.1 eV to none. PBEsol, RPBE and optB86b-vdW gave single points on the coarse mesh, with spin only where r²SCAN has moments and with those structures stretched to each one's own lattice, and take r²SCAN's correction for the mesh. Tantalum has 13 valence electrons.", "definitions": "A solution energy is that of putting one guest atom in the crystal, and is positive where that costs energy. The guest comes from body-centred cubic Cr, begun antiferromagnetic, whose atoms' moments, in μB, are 2.5 in r²SCAN, 0.0 in PBEsol, 1.4 in RPBE and 0.8 in optB86b-vdW. A removed host atom joins its own pure element (body-centred cubic Ta; α-rhombohedral B), so energies for different sites aren't for one equilibrium. A relaxation volume is by how much the defect would swell the crystal at a fixed shape (which the bulk modulus also assumes), from the cell's pressure. The strain energy is roughly what that swelling would take off the solution energy, and hasn't been taken off.", "known_errors": "These solution energies haven't been checked against measurements. In tests, a final mesh 1.6 times as dense moved 9 solution energies by 0.03 eV on average (0.9% of their size, and 0.06 eV at most). Cells of twice the size moved 15 solution energies by 0.05 eV on average (1.4% of their size, and 0.19 eV at most). VASP in our DFT code's place moved 9 solution energies by 0.01 eV on average (0.3% of their size, and 0.03 eV at most).", "host": {"name": "TaB₂", "structure": "AlB₂ type", "space_group": "P6/mmm (191)", "r²SCAN lattice constants, Å": [3.09, 3.09, 3.304], "r²SCAN bulk modulus, GPa": 315, "supercell": "192 sites, at least 12.36 Å from their images", "formation energy, eV per atom": {"r²SCAN": -0.68, "PBEsol": -0.71, "RPBE": -0.63, "optB86b-vdW": -0.66}, "r²SCAN mean Bader charges, e": {"Ta": 1.52, "B": -0.76}}, "sites": {"on the Ta site": {"solution energy, eV": {"against pure Ta": {"r²SCAN": 0.77, "PBEsol": 1.1, "RPBE": 0.8, "optB86b-vdW": 0.94}}, "agreement": "r²SCAN, PBEsol, RPBE and optB86b-vdW put it from 0.77 to 1.10 eV, a spread of 43% of r²SCAN's value.", "in r²SCAN": {"guest's nearest atoms' distances, Å": {"B": [2.4, 2.4, 2.41, 2.41, 2.41, 2.41, 2.41, 2.41, 2.41, 2.41, 2.41, 2.41], "Ta": [3.09, 3.09, 3.09, 3.09, 3.09, 3.09]}, "guest's Bader charge, e": 1.08, "guest's Bader volume, Å³": 8.9, "guest's moment, μB": 2.74, "relaxation volume, Å³": -2.0, "those distances in the perfect crystal, Å": {"B": [2.43, 2.43, 2.43, 2.43, 2.43, 2.43, 2.43, 2.43, 2.43, 2.43, 2.43, 2.43], "Ta": [3.09, 3.09, 3.09, 3.09, 3.09, 3.09]}, "guest's distance from the site, Å": 0.0, "largest move of a host atom, Å": 0.03, "strain energy of the fixed cell, eV": 0.0, "atoms around the guest (x y z from it, Å)": "B -1.53 -0.88 1.63; B -1.53 0.88 1.63; B 1.53 -0.88 1.63; B 0.00 -1.77 1.63; B 1.53 0.88 1.63; B 0.00 1.77 1.63; B -1.53 -0.88 -1.64; B -1.53 0.88 -1.64; B 0.00 -1.77 -1.64; B 1.53 -0.88 -1.64; B 1.53 0.88 -1.64; B 0.00 1.77 -1.64; Ta -3.09 0.00 0.00; Ta -1.55 -2.68 0.00; Ta -1.55 2.68 0.00; Ta 3.09 0.00 0.00; Ta 1.55 -2.68 0.00; Ta 1.55 2.68 0.00; Ta 0.00 0.00 3.33; Ta 0.00 0.00 -3.33"}}, "added, as an interstitial": {"solution energy, eV": {"r²SCAN": 6.82, "PBEsol": 6.71, "RPBE": 6.25, "optB86b-vdW": 6.4}, "agreement": "r²SCAN, PBEsol, RPBE and optB86b-vdW put it from 6.25 to 6.82 eV, a spread of 8% of r²SCAN's value.", "in r²SCAN": {"form": "The guest is on a site of B, 0.11 Å from its centre. Empty or shared site: B (1.7 Å from the guest). An atom of B (1.9 Å from the guest) lies off the sites, 1.55 Å from an atom of B. An atom of B (1.9 Å from the guest) lies off the sites, 1.55 Å from an atom of B.", "guest's nearest atoms' distances, Å": {"B": [1.94, 1.94, 1.95, 1.95]}, "guest's moment, μB": 0.0, "relaxation volume, Å³": 20.3, "atoms around the guest (x y z from it, Å)": "B 1.63 1.05 0.00; B -1.63 1.05 0.00; B 0.00 -1.79 0.77; B 0.00 -1.79 -0.77; Ta 0.00 1.91 -1.73; Ta 0.00 1.91 1.73; Ta -1.62 -0.77 -1.86; Ta -1.62 -0.77 1.86; Ta 1.63 -0.77 1.86; Ta 1.63 -0.77 -1.86; B -1.43 -2.54 0.00; B 1.43 -2.54 0.00; B -3.10 0.11 0.00; B 3.10 0.11 0.00; B -1.57 2.81 0.00; B 1.57 2.81 0.00; B 0.00 0.11 -3.36; B 0.00 0.11 3.36; B -3.03 -1.67 0.00; B 3.03 -1.67 0.00", "strain energy of the fixed cell, eV": 0.23}}}, "notes_on_the_results": {"doubts": ["In r²SCAN this ideal crystal would gain by forming vacancies at any chemical potentials, so a real one probably differs from it, and nothing is given for an equilibrium."]}, "run_times": ["r²SCAN relaxation of the perfect supercell, in our DFT code (192 atoms): 106 s on 16 vCPUs (AMD EPYC).", "r²SCAN single points at the full cutoff, on the fine mesh with a search for lower electronic states, and on the coarse mesh, in our DFT code (192 atoms): 497 s on 32 vCPUs (AMD EPYC).", "single points in PBEsol, RPBE, optB86b-vdW, in our DFT code (192 atoms): 347 s on 8 vCPUs (AMD EPYC).", "relaxations of a reference crystal or molecule in each functional, in our DFT code, 8 runs (1 to 36 atoms): 5 to 52 s each on 8 vCPUs (AMD EPYC).", "a search for single sites' forms with the learned potential PET-OMat-S 1.0, which only proposes structures (192 atoms): 78 s on 4 vCPUs (Intel Xeon).", "r²SCAN relaxations of one site, in our DFT code (192 atoms): 533 s on 8 vCPUs (AMD EPYC 9755).", "r²SCAN single points at the full cutoff, on the fine mesh with a search for lower electronic states, and on the coarse mesh, in our DFT code, 6 runs (192 to 193 atoms): 39 to 50 s each on one H100.", "single points in PBEsol, RPBE, optB86b-vdW, in our DFT code, 2 runs (192 to 193 atoms): 31 to 40 s each on one H100.", "a search for forms and paths with the learned potential PET-OMat-S 1.0, which only proposes structures (193 atoms): 1,677 s on 8 vCPUs (Intel Xeon).", "a stretch of the search for the lowest path, which is many r²SCAN relaxations and elastic bands, in our DFT code (193 atoms): 695 s on one H100."]}